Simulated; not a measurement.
{"formula": "LaNi4In", "space_group": "Cmmm", "property": "Bader charges", "method": {"name": "r²SCAN, with Bader's analysis of the density", "program": "our DFT code", "known_error": "In our tests on over 100 crystals, our DFT code's and VASP's mean charges of an element differed by 0.01 e in the median, and by about 0.3 e at most, in perchlorates, where our DFT code's match a calculation with all the electrons."}, "notes": ["A Bader charge is not an oxidation state: in a salt it's usually smaller, and in an alloy it also counts how the atoms share the space.", "Our own script averages the atoms' charges, and gives any maximum of the density on a bond between two like atoms of a non-metal or metalloid to those atoms.", "Electrons between the atoms, as in an electride, count as an atom's unless the density has a maximum there."], "caution": "The crystal's structure or ground state is in some doubt; see the notes after the results.", "structure": {"cell": {"a": 5.147, "b": 8.979, "c": 4.109}, "sites": [["La", "2a", 0, 0, 0], ["Ni", "4f", 0.25, 0.25, 0.5], ["Ni", "4i", 0, 0.3073, 0], ["In", "2c", 0.5, 0, 0.5]], "relaxed_in": "r²SCAN", "starting_structure": "a guess, made by putting other elements into another crystal's structure, and relaxing or resizing it with learned potentials"}, "values": {"mean_charges_e": {"La": 1.42, "Ni": -0.37, "In": 0.07}, "mean_basin_volumes_Å3": {"La": 20.5, "Ni": 14.0, "In": 18.5}}, "ground_state": {"method": "r²SCAN", "program": "our DFT code", "energy_above_hull_meV_per_atom": 25, "magnetic_order": "none"}, "notes_on_the_results": {"notes": ["The remaining notes are on the crystal's structure and ground state.", "Learned potentials relaxed some other structures of this formula and put them higher, and DFT didn't calculate them, so one may still be lower."]}, "run_times": {"this_property": ["Our DFT code, r²SCAN single point with Bader charges (6 atoms, 1,000 k-points): 36 s on 4 vCPUs (AMD EPYC)."]}}